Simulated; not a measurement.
{"formula": "La2Rh3IrGa4", "space_group": "P-4m2", "property": "orbital make-up of the electronic states", "method": {"name": "r²SCAN, with Löwdin's projections of the states", "program": "our DFT code", "known_error": "In our tests on 61 crystals, our DFT code and VASP agreed within 0.05 eV on a centre and 1 point on a share nine times in ten, but another choice of orbitals often changes a share by 10 to 60% of itself, and typically moves a centre by 0.1 eV, or by 0.3 for an early metal's d and 0.7 for a metal's p."}, "notes": ["Our DFT code projects the states on free atoms' orbitals, made orthogonal by Löwdin's method, and our own script averages over energy, so counts and shares are approximate.", "A shell's centre is the mean energy of the middle 80% of its filled states, over all its element's atoms, and its marks are the means around their 10% and 90% points. Its count includes its share of the bonds, so a formally empty shell has one too.", "Energies are from the Fermi level, and states are counted down to −12 eV, or −17 for La 5d, Ga 4s and Ga 4p. A shell may have gaps between its marks, so its centre is a mean and needn't be a level. Weight in a distant band can pull a mark far out, and the centre too.", "Densities of states are of both spins, and are converged to about 5%, except beside narrow peaks and in dips. Those at the Fermi level are averaged over about 0.1 eV, so beside a steep edge they take in its tail.", "The rest of the states lies in shells that aren't named, such as most elements' outer s, or in no orbital, as between the atoms. Most metals' empty p shells aren't projected on, so their neighbours' counts and shares take in part of that weight.", "The d shell of La is wide enough to take in part of the neighbours' states, so its weight in the filled states and at the Fermi level can be too high.", "The f shell of La is empty in the free atom, so its count is mixed in from other states, and its weight in the filled states and at the Fermi level depends much on the projection.", "These states are calculated without spin–orbit coupling, which would split Ir 5d."], "values": {"filled_shells": {"La 5d": {"electrons_per_atom": 2.0, "centre_eV": -2.72, "lower_mark_eV": -6.9, "upper_mark_eV": -0.3}, "La 4f": {"electrons_per_atom": 0.2, "centre_eV": -1.96, "lower_mark_eV": -4.6, "upper_mark_eV": -0.3}, "Rh 4d": {"electrons_per_atom": 8.3, "centre_eV": -2.53, "lower_mark_eV": -4.3, "upper_mark_eV": -1.3}, "Ir 5d": {"electrons_per_atom": 8.0, "centre_eV": -2.72, "lower_mark_eV": -4.6, "upper_mark_eV": -1.3}, "Ga 4s": {"electrons_per_atom": 1.1, "centre_eV": -7.0, "lower_mark_eV": -8.3, "upper_mark_eV": -2.9}, "Ga 4p": {"electrons_per_atom": 2.1, "centre_eV": -2.91, "lower_mark_eV": -5.7, "upper_mark_eV": -0.7}}, "states_at_the_fermi_level_per_eV_per_atom": 0.43, "mean_states_per_eV_per_atom_in_ranges_from_the_fermi_level": {"−1.5 to 0 eV": 0.59, "−0.3 to 0 eV": 0.47, "0 to 0.3 eV": 0.46, "0 to 1.5 eV": 0.61}, "shares_at_the_fermi_level_percent": {"La 5d": 33, "Ga 4p": 29, "Rh 4d": 17, "Ir 5d": 6, "Ga 4s": 5, "La 4f": 3, "the rest": 7}, "states_at_the_fermi_level_per_eV_per_atom_of_its_element": {"La 5d": 0.7, "La 4f": 0.073, "Rh 4d": 0.25, "Ir 5d": 0.25, "Ga 4s": 0.05, "Ga 4p": 0.31}}, "structure": {"cell": {"a": 4.31, "c": 10.127}, "sites": [["La", "2g", 0, 0.5, 0.2517], ["Rh", "1a", 0, 0, 0], ["Rh", "1b", 0.5, 0.5, 0], ["Rh", "1c", 0.5, 0.5, 0.5], ["Ir", "1d", 0, 0, 0.5], ["Ga", "2g", 0, 0.5, 0.6197], ["Ga", "2g", 0, 0.5, 0.8826]], "relaxed_in": "r²SCAN", "starting_structure": "a guess, made by putting other elements into another crystal's structure, and relaxing or resizing it with learned potentials"}, "ground_state": {"method": "r²SCAN", "program": "our DFT code", "energy_above_hull_meV_per_atom": 0, "magnetic_order": "none"}, "notes_on_the_results": {"notes": ["Within 1.5 eV of the Fermi level the density of states, per eV and atom and averaged over about 0.1 eV, is highest (1.39) at the lower end of that range. Within 1.5 eV of the Fermi level it is lowest (0.24) at −0.70 eV."]}, "run_times": {"this_property": ["Our DFT code, r²SCAN single point with density of states (10 atoms, 256 k-points, 1,575-point k-mesh for the density of states): 31 s on 16 vCPUs (AMD EPYC)."]}}